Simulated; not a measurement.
{"series": "Ordered monolayers: R = pentafluorophenyl; bare Cu(100); 3.94 molecules per nm²", "what_changes": "the head", "about": "These values are gathered from the members' own records, and the series may have further members that aren't given here. A pair of members is compared in the methods that have both. The methods disagree on it if two put it in opposite orders, each by more than any stated margin, and it's otherwise too close to tell if one is within that margin. Signs are counted likewise. A percentage is null where the mean size is within the margin. Agreement between methods doesn't show that they're right.", "quantities": [{"quantity": "the energy of the equation, per molecule, in eV", "methods_and_checks": ["Plane-wave PAW DFT in VASP 6.6.1, at 0 K with no vibrations. rev-vdW-DF2 relaxed the structures, and r²SCAN+rVV10, optB88-vdW and BEEF-vdW are single points on those. These calculations missed our marks against measured monolayers, as their changes of work function are off by 69 to 87%, mostly too negative, and their energies are unchecked. A second, harder search of 55 random layers found a packing over 0.1 eV lower for 3 of them, by up to 0.3 eV (16%). It moved their changes of work function, which depend strongly on the packing, by about 0.14 eV (12%) on average, and by up to 1.6 eV."], "members": [{"member": "R–COOH → RCOO* + ½ H₂", "rev-vdW-DF2": -1.38, "r²SCAN+rVV10": -1.74, "optB88-vdW": -1.7, "BEEF-vdW": -1.16}, {"member": "R–PO(OH)₂ → RPO₃H* + ½ H₂", "rev-vdW-DF2": -2.07, "r²SCAN+rVV10": -2.47, "optB88-vdW": -2.42, "BEEF-vdW": -1.63}, {"member": "R–SH → RS* + ½ H₂", "rev-vdW-DF2": -1.78, "r²SCAN+rVV10": -2.18, "optB88-vdW": -1.93, "BEEF-vdW": -1.47}], "agreement": {"margin": 0.1, "all methods": {"on_each_member's_sign": {"agree": 3, "disagree": 0}, "on_each_pair's_order": {"agree": 3, "disagree": 0}}, "r²SCAN+rVV10 against rev-vdW-DF2": {"on_each_member's_sign": {"agree": 3, "disagree": 0}, "on_each_pair's_order": {"agree": 3, "disagree": 0}, "mean_difference": -0.387, "mean_absolute_difference_as_percent_of_the_mean_size": 22.2, "mean_absolute_difference_in_changes_between_members_as_percent_of_their_mean_size": 5.8}, "optB88-vdW against rev-vdW-DF2": {"on_each_member's_sign": {"agree": 3, "disagree": 0}, "on_each_pair's_order": {"agree": 3, "disagree": 0}, "mean_difference": -0.273, "mean_absolute_difference_as_percent_of_the_mean_size": 15.7, "mean_absolute_difference_in_changes_between_members_as_percent_of_their_mean_size": 29.0}, "BEEF-vdW against rev-vdW-DF2": {"on_each_member's_sign": {"agree": 3, "disagree": 0}, "on_each_pair's_order": {"agree": 3, "disagree": 0}, "mean_difference": 0.323, "mean_absolute_difference_as_percent_of_the_mean_size": 18.5, "mean_absolute_difference_in_changes_between_members_as_percent_of_their_mean_size": 31.9}}}, {"quantity": "the change of work function, in eV", "methods_and_checks": ["Plane-wave PAW DFT in VASP 6.6.1, at 0 K with no vibrations. rev-vdW-DF2 relaxed the structures, and r²SCAN+rVV10, optB88-vdW and BEEF-vdW are single points on those. These calculations missed our marks against measured monolayers, as their changes of work function are off by 69 to 87%, mostly too negative, and their energies are unchecked. A second, harder search of 55 random layers found a packing over 0.1 eV lower for 3 of them, by up to 0.3 eV (16%). It moved their changes of work function, which depend strongly on the packing, by about 0.14 eV (12%) on average, and by up to 1.6 eV."], "members": [{"member": "R–COOH → RCOO* + ½ H₂", "rev-vdW-DF2": 0.57, "r²SCAN+rVV10": 0.51, "optB88-vdW": 0.64, "BEEF-vdW": 0.77}, {"member": "R–PO(OH)₂ → RPO₃H* + ½ H₂", "rev-vdW-DF2": -0.07, "r²SCAN+rVV10": -0.15, "optB88-vdW": -0.03, "BEEF-vdW": 0.14}, {"member": "R–SH → RS* + ½ H₂", "rev-vdW-DF2": 0.38, "r²SCAN+rVV10": 0.3, "optB88-vdW": 0.44, "BEEF-vdW": 0.6}], "agreement": {"margin": 0.3, "all methods": {"on_each_member's_sign": {"agree": 1, "disagree": 0, "too_close_to_tell": 2}, "on_each_pair's_order": {"agree": 2, "disagree": 0, "too_close_to_tell": 1}}, "r²SCAN+rVV10 against rev-vdW-DF2": {"on_each_member's_sign": {"agree": 1, "disagree": 0, "too_close_to_tell": 2}, "on_each_pair's_order": {"agree": 2, "disagree": 0, "too_close_to_tell": 1}, "mean_difference": -0.0733, "mean_absolute_difference_as_percent_of_the_mean_size": 21.6, "mean_absolute_difference_in_changes_between_members_as_percent_of_their_mean_size": 3.1}, "optB88-vdW against rev-vdW-DF2": {"on_each_member's_sign": {"agree": 2, "disagree": 0, "too_close_to_tell": 1}, "on_each_pair's_order": {"agree": 2, "disagree": 0, "too_close_to_tell": 1}, "mean_difference": 0.0567, "mean_absolute_difference_as_percent_of_the_mean_size": 16.7, "mean_absolute_difference_in_changes_between_members_as_percent_of_their_mean_size": 4.7}, "BEEF-vdW against rev-vdW-DF2": {"on_each_member's_sign": {"agree": 2, "disagree": 0, "too_close_to_tell": 1}, "on_each_pair's_order": {"agree": 2, "disagree": 0, "too_close_to_tell": 1}, "mean_difference": 0.21, "mean_absolute_difference_as_percent_of_the_mean_size": 61.8, "mean_absolute_difference_in_changes_between_members_as_percent_of_their_mean_size": 3.1}}}]}